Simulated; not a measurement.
{"film": "amorphous In–Ga–Zn oxide (In:Ga:Zn = 1:4:1)", "defect": "an oxygen vacancy", "series": "Oxygen vacancies in amorphous In–Ga–Zn oxide (In:Ga:Zn = 1:4:1), from site to site", "method": "Plane-wave PAW DFT in our DFT code, at the one k-point (¼, ¼, ¼) and at the film's own fixed lattice. r²SCAN found the structures, with the middle of a smooth cutoff at 330 eV in the searches and then at 540 eV. HSE06, DD-PBE0 and HISS are single points at those structures, at 510 eV. DD-PBE0 has 1/ε∞ = 0.294 of exact exchange, by the film's calculated ε∞, and HISS is a double range-separated hybrid. An even number of electrons was relaxed without spin, and then tested for a lower magnetic state in r²SCAN, but in the hybrids only at saddles with a narrow gap. \"HSE06, relaxed\" is no single point, but has each structure converged again in HSE06. At each charge DFT relaxed starting structures about the site, and for a full shell that stayed there a learned potential proposed more. The lowest form at the site was taken, which needn't be the lowest in the cell. Where hops were searched, it then settled, step by step, into any lower minimum that it reaches with its electrons kept, either over less than 0.2 eV or, if that minimum is no hop away, by a way no higher than its lowest hop. Values are for the settled form unless they say otherwise. A vacancy lies at that O site of the perfect film which is left over when all O are matched to those by the least movement, so it can move while trapped electrons stay on some of the same metals. An ionised one often settles at another site, and its main level then includes that move. Annealing, which wasn't done, would let an ionised one find lower sites and the glass close up further about it, and so raise its levels. A hop moves an O or H by over 1.5 Å to another site, or changes what an H is bonded to. It keeps any trapped electrons at every minimum and saddle on its way, and in r²SCAN has a barrier back of at least 0.15 eV. Its barrier is r²SCAN's highest saddle over the start, with no zero-point energy or correction for images. Where it has several, those within 0.1 eV of that one were tested too, and some lower ones, as where its prefactor is large. Its rate adds the waiting time over any of them that lengthens the wait by a quarter or more in some method. An untested one may still be the slowest. A rate is along that one way, and counts no time in any minimum but the start. A hop's end may fall further. A single hop may be undone, so these aren't the activation energies of diffusion. Climbing-image nudged elastic bands (NEBs) ran towards the likeliest neighbouring minima. A saddle was sought at each hump, and any that converged was relaxed down both sides, until saddles, or NEBs with no hump, joined the two ends, or a few rounds had run. The lowest hops found are given, with each sort of end in turn. Rates are from harmonic transition-state theory with quantum modes and no thermal expansion, times Skodje and Truhlar's tunnelling factor for a parabolic barrier. A prefactor is one saddle's rate divided by exp(−barrier/kT), so it includes the zero-point energy, which the barrier leaves out. Every method's rate has r²SCAN's prefactor, in which any other mode within 15 cm⁻¹ of zero counts as 15. The modes are the whole cell's, at the lower cutoff. Structures and charges are r²SCAN's. In, Ga and Zn count as bonded to O within 2.65, 2.35 and 2.5 Å, and to H within 2.45, 2.2 and 2.25. A bond to O is broken or made if it passes that by 0.15 Å on both sides. Coordinates are in Å from the O, the vacant site, the H or the middle of two H.", "film's_making": "The film is modelled by 8 cubic, periodic and stoichiometric cells of 174 atoms, with no surface and no hydrogen of their own. A learned potential cooled each from a melt, at 10 K/ps from 1,900 to 700 K, at no pressure. r²SCAN relaxed the cells to zero pressure, though a cube keeps a shear stress of about 1 GPa, and aged them: it put a vacancy (neutral, and +2) or a proton at each O, or a hydride beside each metal atom, relaxed, undid that and relaxed again, and kept any form that was over 0.04 eV lower with no O–O or metal–metal bond. A wider search can still find lower ones. A sputtered or ALD film isn't made so, and its structure may differ.", "known_errors": "At 34 sites r²SCAN's search was repeated with twice the effort and another seed. Of their 50 lowest barriers, 37 stayed within 0.05 eV. The rest moved by a median of 24%, and three several-fold, mostly as the defect began in another form. At the full cutoff and with opposite finite differences, 12 hops' r²SCAN prefactors moved by 0.08 of a decade (root mean square; 20%), but the harmonic approximation itself wasn't tested. Converged again in cells eight times as large, in r²SCAN at the lower cutoff, 61 barriers moved by 0.10 eV (root mean square; 12% of their mean), and most where the defect rearranges the film widely. Nine more had saddles whose filled level lay over r²SCAN's conduction edge or within 0.3 eV of it, and at least four of those ionised. Even with their electrons kept at the defect, the nine fell by 25% on average (17% in HSE06 at those structures), and two by over 75%. At the same structures, 31 r²SCAN barriers differed in VASP by 0.05 eV (root mean square; 6%). Against the RPA at the same structures, 36 barriers of defects with H were on average 12% lower in r²SCAN, and 7 to 8% in HSE06 and DD-PBE0, while HISS's scattered by 12%. For 24 of bare vacancies, the root mean square difference was 5% in HSE06 and DD-PBE0, 10% in r²SCAN and 14% in HISS. ", "lab_check": "We found no measured barrier or rate that is known to be this defect's, so these values are unchecked. Models of films' anneals and transistors' drift that were built on like calculations have missed their tests against measurements.", "cell": {"atoms": "In12 Ga48 Zn12 O102", "side_Å": 12.95, "film's_density_g/cm³": 5.53}, "site": "cell 3, site 129 (InGa3), an O that was chosen at random, apart from its cell's others", "charges": [{"charge": "+2", "start": {"vacant_O_site_in_the_perfect_film,_which_isn't_the_chosen_one": {"its_metals_(and_how_many_O_each_has)": "Ga at 1.84 Å (4 O), Ga at 1.87 Å (4 O), Ga at 2.04 Å (6 O)", "Bader_charge_e": -1.33, "electron's_potential_energy_over_the_mean_at_O_eV": 0.09}}, "search": "21 relaxations at neighbouring places, 29 NEBs and 36 saddles", "hops": [{"hop": "the vacancy moves", "saddles_on_the_way": 2, "film's_change": {"furthest_move": "O by 1.96 Å", "move_over_0.5_Å": "4 O and 2 Ga", "bonds_broken": "1 In–O and 2 Ga–O", "bonds_made": "3 Ga–O"}, "saddle": {"its_unstable_mode_moves_most": "O", "moving_O's_metals": "Ga at 1.81 Å (4 O), Ga at 1.89 Å (5 O)", "atoms_within_3.5_Å_of_the_moving_O_xyz": "O 0.00 0.00 0.00; Ga 0.47 0.88 1.50; Ga -1.71 -0.01 -0.80; O 2.08 -0.06 -1.56; Ga 1.75 -1.78 -0.84; O -2.44 -0.55 0.84; In 0.78 1.42 -2.13; O -0.85 0.20 -2.59; O -0.32 -0.08 2.96; O 2.31 1.29 1.45; O 1.17 2.81 -0.57; O -2.35 1.72 -1.20; Ga -1.67 -1.18 2.44", "imaginary_wavenumber_cm⁻¹": 94}, "end": {"metals_about_the_emptied_site": "InGa3"}, "end_over_the_start_eV": {"r²SCAN": 0.28, "HSE06": 0.17, "DD-PBE0": 0.16, "HISS": 0.13, "HSE06, relaxed": 0.17}, "barrier_eV": {"r²SCAN": 0.46, "HSE06": 0.34, "DD-PBE0": 0.32, "HISS": 0.25, "HSE06, relaxed": 0.34}, "barrier's_range_across_methods": {"eV": 0.21, "percent_of_their_mean": 60}, "zero-point_change_eV": 0.02, "rates": {"100 °C": {"prefactor_THz": 1.4, "log10_of_the_rate_per_second": {"r²SCAN": 5.9, "HSE06": 7.5, "DD-PBE0": 7.8, "HISS": 8.7, "HSE06, relaxed": 7.5}, "range_in_decades": 2.8}, "250 °C": {"prefactor_THz": 1.5, "log10_of_the_rate_per_second": {"r²SCAN": 7.8, "HSE06": 8.9, "DD-PBE0": 9.1, "HISS": 9.7, "HSE06, relaxed": 8.9}, "range_in_decades": 2.0}, "400 °C": {"prefactor_THz": 1.6, "log10_of_the_rate_per_second": {"r²SCAN": 8.8, "HSE06": 9.6, "DD-PBE0": 9.8, "HISS": 10.3, "HSE06, relaxed": 9.7}, "range_in_decades": 1.6}}}, {"hop": "the vacancy moves", "saddles_on_the_way": 3, "at_the_highest": "a rearrangement on the way", "film's_change": {"furthest_move": "O by 1.99 Å", "move_over_0.5_Å": "3 O, 2 Ga, 1 Zn and 1 In", "bonds_broken": "2 Ga–O and 1 Zn–O", "bonds_made": "2 Ga–O and 1 Zn–O"}, "saddle": {"its_unstable_mode_moves_most": "O", "moving_O's_metals": "Ga at 1.78 Å (4 O), Ga at 1.79 Å (5 O)", "atoms_within_3.5_Å_of_the_moving_O_xyz": "O 0.00 0.00 0.00; Ga -0.05 -0.17 1.77; Ga -0.31 1.15 -1.33; O -0.69 -2.55 -0.51; O -1.51 0.02 -2.31; O 0.94 2.60 -0.50; Ga -1.98 -1.45 -1.41; O 1.15 1.09 2.38; O -1.87 -0.18 2.26; O 0.56 -1.84 2.32; Ga 1.86 2.20 1.02; O 0.70 1.24 -2.95; Ga 0.09 -3.10 1.09", "imaginary_wavenumber_cm⁻¹": 72}, "end": {"metals_about_the_emptied_site": "Ga3"}, "end_over_the_start_eV": {"r²SCAN": 0.25, "HSE06": 0.29, "DD-PBE0": 0.33, "HISS": 0.4, "HSE06, relaxed": 0.3}, "barrier_eV": {"r²SCAN": 0.75, "HSE06": 0.72, "DD-PBE0": 0.72, "HISS": 0.76, "HSE06, relaxed": 0.7}, "barrier's_range_across_methods": {"eV": 0.06, "percent_of_their_mean": 8}, "zero-point_change_eV": -0.03, "rates": {"100 °C": {"prefactor_THz": 13.0, "log10_of_the_rate_per_second": {"r²SCAN": 3.0, "HSE06": 3.4, "DD-PBE0": 3.4, "HISS": 2.8, "HSE06, relaxed": 3.6}, "range_in_decades": 0.8}, "250 °C": {"prefactor_THz": 11.0, "log10_of_the_rate_per_second": {"r²SCAN": 5.8, "HSE06": 6.2, "DD-PBE0": 6.2, "HISS": 5.7, "HSE06, relaxed": 6.3}, "range_in_decades": 0.6}, "400 °C": {"prefactor_THz": 11.0, "log10_of_the_rate_per_second": {"r²SCAN": 7.4, "HSE06": 7.7, "DD-PBE0": 7.7, "HISS": 7.3, "HSE06, relaxed": 7.8}, "range_in_decades": 0.4}}}, {"hop": "the vacancy moves", "saddles_on_the_way": 1, "at_the_highest": "a rearrangement on the way", "film's_change": {"furthest_move": "O by 2.13 Å", "move_over_0.5_Å": "4 O and 2 Ga", "bonds_broken": "3 In–O and 2 Ga–O", "bonds_made": "3 Ga–O"}, "saddle": {"its_unstable_mode_moves_most": "O", "moving_O's_metals": "Ga at 1.86 Å (4 O), Ga at 1.96 Å (5 O), In at 2.39 Å (5 O)", "atoms_within_3.5_Å_of_the_moving_O_xyz": "O 0.00 0.00 0.00; Ga -0.12 1.30 1.32; Ga 0.23 1.15 -1.57; In -0.61 -1.80 1.45; O 2.09 0.58 -1.41; Ga -2.30 -0.46 -1.13; Ga 2.48 -0.78 -0.20; O -1.67 1.32 -1.54; O -0.83 0.03 2.49; O -1.77 -2.06 -0.22; O 0.73 2.85 -0.88; O 2.53 -0.50 1.66; O 1.83 -2.43 -0.73; O 1.31 2.35 1.71; O -1.32 2.71 1.14", "imaginary_wavenumber_cm⁻¹": 76}, "end": {"metals_about_the_emptied_site": "In2Ga2"}, "end_over_the_start_eV": {"r²SCAN": 0.54, "HSE06": 0.43, "DD-PBE0": 0.41, "HISS": 0.37, "HSE06, relaxed": 0.42}, "barrier_eV": {"r²SCAN": 0.8, "HSE06": 0.77, "DD-PBE0": 0.77, "HISS": 0.76, "HSE06, relaxed": 0.77}, "barrier's_range_across_methods": {"eV": 0.04, "percent_of_their_mean": 5}, "zero-point_change_eV": 0.0, "rates": {"100 °C": {"prefactor_THz": 9.8, "log10_of_the_rate_per_second": {"r²SCAN": 2.2, "HSE06": 2.6, "DD-PBE0": 2.6, "HISS": 2.7, "HSE06, relaxed": 2.6}, "range_in_decades": 0.5}, "250 °C": {"prefactor_THz": 10.0, "log10_of_the_rate_per_second": {"r²SCAN": 5.3, "HSE06": 5.6, "DD-PBE0": 5.6, "HISS": 5.7, "HSE06, relaxed": 5.6}, "range_in_decades": 0.4}, "400 °C": {"prefactor_THz": 11.0, "log10_of_the_rate_per_second": {"r²SCAN": 7.0, "HSE06": 7.3, "DD-PBE0": 7.3, "HISS": 7.3, "HSE06, relaxed": 7.3}, "range_in_decades": 0.3}}}]}, {"charge": "0", "start": {"vacant_O_site_in_the_perfect_film": {"its_metals_(and_how_many_O_each_has)": "Ga at 1.82 Å (4 O), Ga at 2.03 Å (6 O), Ga at 2.18 Å (5 O), In at 2.34 Å (6 O)", "Bader_charge_e": -1.32, "electron's_potential_energy_over_the_mean_at_O_eV": -0.21}, "trapped_electrons": {"of_the_highest_filled_level": "Ga with 3 O has 38% (and gains 0.99 e), Ga with 5 O has 6% (and gains 0.13 e)", "closest_of_those_metals": "Ga–Ga at 3.11 Å, against 3.43 in the perfect film"}}, "search": "15 relaxations at neighbouring places, 17 NEBs and 17 saddles", "ionising": "It can give electrons to the conduction band. In r²SCAN the lowest such way found has its top 0.61 eV over the start. That is only an upper bound, and has no rate, since the band lies well over its true edge at this k-point. That way is lower than any hop that was found at this charge, so in r²SCAN it would probably ionise first.", "hops": [{"hop": "the vacancy moves", "saddles_on_the_way": 1, "film's_change": {"furthest_move": "O by 3.16 Å", "move_over_0.5_Å": "3 O and 1 Ga", "bonds_broken": "5 Ga–O and 1 Zn–O", "bonds_made": "1 In–O and 5 Ga–O"}, "saddle": {"its_unstable_mode_moves_most": "O", "moving_O's_metals": "Ga at 1.81 Å (4 O), Ga at 1.98 Å (5 O), Ga at 2.15 Å (4 O)", "atoms_within_3.5_Å_of_the_moving_O_xyz": "O 0.00 0.00 0.00; Ga -0.61 0.43 -1.65; Ga 0.60 1.39 1.28; Ga 1.92 -0.97 0.04; O 2.28 0.41 1.34; O 1.36 2.55 -0.11; O 1.32 -2.15 1.44; Ga -2.95 0.18 0.40; O -0.68 -2.85 -0.77; O -0.81 2.66 1.26; O -0.67 -0.97 -2.83; O 0.42 1.63 -2.64; O 0.36 0.75 3.05; Ga 2.00 1.99 -1.73; O -2.09 1.49 -2.12; Ga 0.07 -3.34 0.90", "imaginary_wavenumber_cm⁻¹": 206}, "end": {"trapped_electrons": {"of_the_highest_filled_level": "Ga with 3 O has 21% (and gains 0.66 e), Ga with 3 O has 17% (and gains 0.56 e)", "closest_of_those_metals": "Ga–Ga at 2.47 Å, against 3.13 in the perfect film"}, "metals_about_the_emptied_site": "Ga3"}, "end_over_the_start_eV": {"r²SCAN": -0.69, "HSE06": -0.6, "DD-PBE0": -0.6, "HISS": -0.63, "HSE06, relaxed": -0.61}, "barrier_eV": {"r²SCAN": 1.57, "HSE06": 1.89, "DD-PBE0": 2.03, "HISS": 2.21, "HSE06, relaxed": 1.81}, "barrier's_range_across_methods": {"eV": 0.64, "percent_of_their_mean": 34}, "zero-point_change_eV": -0.08, "rates": {"100 °C": {"prefactor_THz": 1500.0, "log10_of_the_rate_per_second": {"DD-PBE0": -12.2, "HISS": -14.7, "HSE06, relaxed": -9.3}, "range_in_decades": 5.4}, "250 °C": {"prefactor_THz": 1100.0, "log10_of_the_rate_per_second": {"DD-PBE0": -4.5, "HISS": -6.3, "HSE06, relaxed": -2.4}, "range_in_decades": 3.9}, "400 °C": {"prefactor_THz": 1000.0, "log10_of_the_rate_per_second": {"DD-PBE0": -0.2, "HISS": -1.6, "HSE06, relaxed": 1.5}, "range_in_decades": 3.0}}, "notes": ["At the saddle, in r²SCAN and HSE06, the highest filled level lies over the conduction edge or within 0.3 eV of it, so in a larger cell the band may take its electrons.", "At the saddle, in r²SCAN, HSE06, DD-PBE0, HISS and relaxed HSE06, two electrons are unpaired, though the structure was found without spin."]}]}], "note_on_the_runs": "A run of rough relaxations has up to four, with the time of all and the steps of the longest.", "run_times": ["rough r²SCAN relaxations of a search, in our DFT code, 11 runs (173 atoms): 348 to 1,163 s each on 4 vCPUs (AMD EPYC, Intel Xeon).", "rough r²SCAN bands, with their saddles and descents, in our DFT code, 46 runs (173 atoms): 212 to 6,727 s each on 4 vCPUs (AMD EPYC, Intel Xeon).", "r²SCAN saddle search and single point, in our DFT code, 5 runs (173 atoms): 250 to 1,076 s each on 8 vCPUs (AMD EPYC, Intel Xeon).", "single points in HSE06, DD-PBE0, HISS, with the search for lower states, in our DFT code, 8 runs (173 atoms): 41 to 124 s each on one H100.", "HSE06 saddle search and single point, in our DFT code, 4 runs (173 atoms): 31 to 98 s each on one H100.", "r²SCAN relaxation and single point, in our DFT code, 4 runs (173 atoms): 445 to 476 s each on 8 vCPUs (Intel Xeon).", "HSE06 relaxation and single point, in our DFT code, 4 runs (173 atoms): 23 to 25 s each on one H100.", "the whole cell's rough r²SCAN force constants, by finite differences, in our DFT code, 8 runs (173 atoms): 180 to 216 s each on one H100.", "single points in r²SCAN, HSE06, DD-PBE0, HISS, with the search for lower states, in our DFT code, 4 runs (173 atoms): 41 to 53 s each on one H100."]}